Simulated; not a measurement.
{"title": "Diffusion of Na through IrO₂, as an interstitial", "series": ["Guests in IrO₂, between the sites", "Na in conducting borides, oxides and phosphides, between the sites"], "method": "Plane-wave PAW DFT in our DFT code, in a neutral periodic cell of the ideal crystal, of fixed size, at 0 K, with no zero-point energy or spin–orbit coupling. The learned potential PET-MAD-S 1.6 proposed starting structures, and gives none of the values. r²SCAN relaxed them with quicker settings: a 2×2×2 k-mesh, a smearing of 0.2 eV, coarser grids, larger cores for a host's late metals, and plane waves that fade out around 390 eV. r²SCAN's energies are single points at those structures, on a 5×5×5 mesh (interpolated from a coarser one) with that cutoff at 570 eV and a search for lower electronic and magnetic states, and are extrapolated from a smearing of 0.1 eV to none. PBEsol, RPBE and optB86b-vdW gave single points on the coarse mesh, with spin only where r²SCAN has moments and with those structures stretched to each one's own lattice, and take r²SCAN's correction for the mesh.", "search": "The potential found 8 forms and tried 32 paths between them. r²SCAN then made 8 relaxations, screened the saddles that could matter by single points, and made 3 climbing-image elastic bands, from bent starts. No saddle's vibrations were calculated. The search lets the guest push out a host atom that stays near, but adds no other defect to the ideal crystal. This is diffusion through the perfect lattice, while in a real film grain boundaries are often much faster.", "definitions": "The migration barrier is the highest saddle of the lowest path found on which the guest can travel without end, over the defect's lowest form. The highest saddle over the guest's own element is the solution energy plus the barrier. The guest comes from body-centred cubic Na. A relaxation volume is by how much the defect would swell the crystal at a fixed shape (which the bulk modulus also assumes), and directions are on the conventional cell's three axes.", "known_errors": "Interstitials' barriers in compounds haven't been checked against measurements. In tests, a final mesh 1.6 times as dense moved 9 barriers by 0.01 eV on average (0.4% of their size, and 0.03 eV at most), and 21 vacancies' formation energies by 0.03 eV on average (1.4% of their size, and 0.13 eV at most). Cells of twice the size moved 14 barriers by 0.09 eV on average (3.0% of their size, and 0.39 eV at most), and 12 vacancies' formation energies by 0.07 eV on average (2.3% of their size, and 0.29 eV at most). VASP in our DFT code's place moved 7 barriers by 0.01 eV on average (0.3% of their size, and 0.02 eV at most), and 4 vacancies' formation energies by 0.01 eV on average (0.3% of their size, and 0.02 eV at most). The search can miss a lower path or form. Of 53 routes that a test searched again, twice as hard and with other potentials, 4 ended with a saddle or a resting form over 0.1 eV lower, and 2 with one that much higher, by up to 23% of the barrier. ", "host": {"name": "IrO₂", "structure": "rutile", "space_group": "P4_2/mnm (136)", "r²SCAN lattice constants, Å": [4.488, 4.488, 3.161], "r²SCAN bulk modulus, GPa": 305, "supercell": "144 sites, at least 12.69 Å from their images", "formation energy, eV per atom": {"r²SCAN": -0.95, "PBEsol": -0.88, "RPBE": -0.61, "optB86b-vdW": -0.95}, "r²SCAN mean Bader charges, e": {"Ir": 1.86, "O": -0.93}, "r²SCAN chemical potentials, in eV from the pure elements'": {"Ir-rich": {"Ir": 0.0, "O": -1.43}, "O-rich": {"Ir": -2.86, "O": 0.0}}}, "values": {"migration barrier, eV": {"r²SCAN": 0.23, "PBEsol": 0.22, "RPBE": 0.19, "optB86b-vdW": 0.23}, "solution energy, eV": {"r²SCAN": 1.12, "PBEsol": 1.53, "RPBE": 1.6, "optB86b-vdW": 1.26}, "highest saddle over the guest's own element, eV": {"r²SCAN": 1.35, "PBEsol": 1.75, "RPBE": 1.79, "optB86b-vdW": 1.49}, "directions": "That barrier is for travel along [0 0 1] or any equivalent.", "migration barrier in all three dimensions (an upper bound), eV": {"r²SCAN": 3.32, "PBEsol": 3.19, "RPBE": 2.84, "optB86b-vdW": 3.11}, "agreement": "r²SCAN, PBEsol, RPBE and optB86b-vdW put the migration barrier from 0.19 to 0.23 eV, a spread of 17% of r²SCAN's value."}, "rates": {"about": "Each is log₁₀ of a rate in s⁻¹, as ν exp(−E/kT) with that functional's energy. ν is 4.4 THz, the frequency in a sine-shaped well of the limiting hop's r²SCAN height, length and mass. That leaves out the entropy and the number of equivalent hops, which can add two or more decades, and an error of 0.1 eV is 0.75 decades at 400 °C. Where the barrier is under a few kT, this law doesn't hold.", "one interstitial's passages over the highest saddle": {"100 °C": {"r²SCAN": 9.5, "PBEsol": 9.6, "RPBE": 10.1, "optB86b-vdW": 9.6}, "400 °C": {"r²SCAN": 10.9, "PBEsol": 11.0, "RPBE": 11.3, "optB86b-vdW": 11.0}, "800 °C": {"r²SCAN": 11.6, "PBEsol": 11.6, "RPBE": 11.8, "optB86b-vdW": 11.6}}}, "the lowest form, in r²SCAN": {"form": "The guest lies off the sites, 1.63 Å from the nearest.", "guest's nearest atoms' distances, Å": {"O": [1.99, 1.99, 2.26, 2.26, 2.26, 2.26], "Ir": [2.4, 2.4]}, "guest's Bader charge, e": 0.83, "guest's Bader volume, Å³": 5.4, "guest's moment, μB": 0.0, "relaxation volume, Å³": 7.8, "atoms around the guest (x y z from it, Å)": "O 1.14 1.63 -0.01; O -1.14 -1.63 -0.01; O -1.40 0.85 1.55; O 1.40 -0.85 1.55; O 1.40 -0.85 -1.56; O -1.40 0.85 -1.56; Ir 2.40 0.02 -0.01; Ir -2.40 -0.02 -0.01; Ir 0.03 2.29 1.58; Ir -0.03 -2.29 1.58; Ir 0.03 2.28 -1.59; Ir -0.03 -2.29 -1.59; O -0.84 3.12 -0.01; O 0.84 -3.12 -0.01"}, "the highest saddle, in r²SCAN": {"on a hop in which": "the guest moves 1.59 Å", "guest's nearest atoms' distances, Å": {"O": [2.03, 2.03, 2.03, 2.03], "Ir": [2.49, 2.49, 2.49, 2.49]}, "guest's Bader charge, e": 0.82, "guest's Bader volume, Å³": 5.5, "guest's moment, μB": 0.0, "relaxation volume, Å³": 8.5, "atoms around the guest (x y z from it, Å)": "O 1.03 -1.55 0.80; O -1.03 1.55 0.80; O -1.55 -1.03 -0.80; O 1.55 1.03 -0.80; Ir -2.36 -0.01 0.80; Ir 2.36 0.01 0.80; Ir 0.01 -2.36 -0.80; Ir -0.01 2.36 -0.80; O -1.39 -0.86 2.35; O 1.39 0.86 2.35; O 0.86 -1.39 -2.35; O -0.86 1.39 -2.35; Ir 0.01 -2.27 2.37; Ir -0.01 2.27 2.37; Ir -2.27 -0.01 -2.37; Ir 2.27 0.01 -2.37; O -0.84 -3.16 0.80; O 0.84 3.16 0.80; O 3.16 -0.84 -0.80; O -3.16 0.84 -0.80"}, "path": {"about": "Energies here are r²SCAN's with the quicker settings, over form A, which is the lowest with the final ones. These hops can be repeated without end, and each round advances the guest by 1.58 Å along [0 0 1] on average.", "forms": {"A": {"energy, eV": 0.0, "form": "The guest lies off the sites, 1.63 Å from the nearest."}}, "hops": [{"from": "A", "to": "A", "in which": "the guest moves 1.59 Å", "top, eV": 0.23}]}, "run_times": ["r²SCAN relaxation of the perfect supercell, in our DFT code (144 atoms): 59 s on 16 vCPUs (AMD EPYC).", "r²SCAN single points at the full cutoff, on the fine mesh with a search for lower electronic states, and on the coarse mesh, in our DFT code (144 atoms): 539 s on 32 vCPUs (AMD EPYC).", "single points in PBEsol, RPBE, optB86b-vdW, in our DFT code (144 atoms): 159 s on 8 vCPUs (AMD EPYC).", "relaxations of a reference crystal or molecule in each functional, in our DFT code, 8 runs (1 to 6 atoms): 8 to 46 s each on 8 vCPUs (AMD EPYC).", "a search for forms and paths with the learned potential PET-MAD-S 1.6, which only proposes structures (145 atoms): 2,170 s on 8 vCPUs (Intel Xeon).", "a stretch of the search for the lowest path, which is many r²SCAN relaxations and elastic bands, in our DFT code (145 atoms): 138 s on one H100.", "r²SCAN single points at the full cutoff, on the fine mesh with a search for lower electronic states, and on the coarse mesh, in our DFT code, 3 runs (145 atoms): 51 to 81 s each on one H100.", "single points in PBEsol, RPBE, optB86b-vdW, in our DFT code (145 atoms): 35 s on one H100."]}